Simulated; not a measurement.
{"reaction": "IrH(CO)3 + H2O → IrH2(OH)(CO)3", "what": "Oxidative addition in the gas: the metal inserts into the O–H bond of H2O.", "about": "One reaction of two uncharged molecules in the gas. The first is a precursor for atomic layer or chemical vapour deposition, a fragment of one or the product of its earlier exchanges, and the other a co-reactant, etchant, by-product or radical that it may meet. Such reactions run where doses overlap, and are only analogues of those on a surface. The reaction was listed by rule, so the same pair may react faster in another way, and its molecules may never have been made. Each is taken as a monomer, though some, such as BH3 and many of Al's, dimerise. Formulas show which atoms are joined, and no multiple bonds.", "method": {"program": "PySCF 2.15.1, in Gaussian basis sets with density fitting. Elements beyond Kr have scalar-relativistic core potentials, and lighter ones no relativity.", "search": "The learned potential OrbMol-v2 searched each molecule's shapes, conformers and spins. It sought the path from random guesses with the bonds half made, and by drawing the free molecules together, and followed each saddle down on both sides. Isomers of one complex are taken to interconvert freely.", "structures": "The lowest few forms of each molecule and the lowest path's saddles were relaxed in ωB97X-D3(BJ), in def2-TZVP with def2-SVP on C and H. So were that path's intermediates, and the reactants' complex and the deepest one where the potential binds them by over 34 kJ/mol, in one whole spin. That functional also gave the harmonic vibrations (by finite differences), the dipoles, the Mayer bond orders and the Hirshfeld charges, whose free atoms are spherical, spin-restricted Hartree–Fock ones.", "energies": "Single points on those structures in def2-TZVPD, with no counterpoise correction. ωB97M-V is the main method, and each molecule has the spin that is lowest in it. Open shells are unrestricted, and so is a singlet saddle, pair's complex or molecule with a partly filled d shell, where ωB97X-D3(BJ) finds that lower. Those states were tested for stability only in that functional, from which the others start. The d⁰ molecules of Cr, Ru and Os were tested too, unless a doubt says otherwise, but are taken as open shells only where all four functionals prefer that by 8 kJ/mol or more, since exact exchange favours it. Other singlet molecules are restricted and untested. r²SCAN has no exact exchange, and usually puts barriers too low. Spin–orbit coupling is left out, but for the levels of free O, OH and halogen atoms, which are from separate first-order PBE0 runs in our DFT code.", "CCSD(T)": "On restricted Hartree–Fock orbitals with a frozen core, in def2-TZVPP, plus MP2's change on going to def2-QZVPP. It isn't extrapolated to a complete basis. Transition metals' outer s and p shells, and the d shells of Ga to Br and In to I, are correlated in these valence bases with no counterpoise correction, which overbinds their saddles and complexes (by up to 26 kJ/mol, or 39%, in a few tests in MP2).", "thermal_terms": "Ideal gases at 1 bar, of rigid rotors with unscaled harmonic vibrations, each in one conformer. The entropy of modes under about 100 cm⁻¹ is damped by Grimme's formula. All the methods share these terms.", "rates": "Transition-state theory from the free reactants over each saddle, with Eckart's tunnelling. That is in series with their meeting, as hard spheres 5 Å across, and with the products' parting, by detailed balance with such a meeting (or for a single product, with its falling apart at kT/h). They're forward rates, in the limit of high pressure, with any complex in a steady state. An error of 10 kJ/mol changes one eightfold at 300 °C. The shared entropies' error can be tenfold too, and isn't in the spread."}, "known_errors": ["Against measurements on small molecules, ωB97M-V missed three of our five marks. Its reaction enthalpies are off by 7 kJ/mol on average (8%) in 27 cases with no transition metal, which passed, and by 20 (24%) in 14 with one, which missed. Its 16 rates of abstraction are off threefold on average, which passed. Its 12 other rates are off twentyfold, and their changes between like cases by 106%, which missed. The worst are its only two of transition metals: Ti(NMe2)4 with NH3 is ten million times too slow, for no known reason, and Fe(CO)4 with H2, which changes spin, 20,000 times too fast. Its 20 activation energies are off by 7 kJ/mol (42%), which missed. In that order CCSD(T), which lacks that Ti case, is off by 6%, 16%, elevenfold, eightfold and 21%. Four more cases have no calculated rate. Nearly all the rates are of silanes and germanes, and none is of Mo, W, Ru, Rh or Ir, nor of an exchange between centres, a silylation, an addition to an oxo or a transfer of O.", "In 47 random cases with a rate, most of them small, a separate search from other random starts gave one over ten times higher in 1 (2%), by 300,000 times, and over ten times lower in 2.", "DFT refines only the potential's lowest saddle for a stage, unless that fails. "], "molecules": {"IrH(CO)3": {"spin": "singlet", "charges_e": ["Ir -0.10"], "dipole_D": 0.53, "symmetry_number": 2}, "H2O": {"spin": "singlet", "reacting_bonds": ["O–H 0.96 Å, order 1.00"], "dipole_D": 2.05, "symmetry_number": 2}, "IrH2(OH)(CO)3": {"spin": "singlet", "reacting_bonds": ["Ir–O 2.04 Å, order 0.74", "Ir–H 1.60 Å, order 0.83"], "charges_e": ["Ir +0.10"], "dipole_D": 2.28, "symmetry_number": 1}}, "the_parted_bond_in_the_product": "O–H 2.57 Å, order 0.00", "reaction_enthalpy_at_298_K_kJ_mol": {"ωB97M-V": 5.9, "PW6B95-D3(BJ)": 24.5, "PBE0-D3(BJ)": 18.1, "r²SCAN-D4": 3.2, "CCSD(T)": 8.3, "range": "21.3 kJ/mol, 178% of their mean size", "signs": "agree"}, "of_which_zero_point_kJ_mol": 7.4, "reaction_entropy_at_298_K_J_mol_K": -151.5, "ωB97M-V_reaction_free_energy_at_1_bar_kJ_mol": {"100 °C": 62.5, "200 °C": 77.7, "300 °C": 92.8, "400 °C": 107.7}, "paths": [{"whole_spin": "singlet", "tries": 256, "path": "The lowest found. A lower one may exist.", "stages": [{"saddle_between": "the reactants' complex and the product, by descents in DFT", "imaginary_mode_cm-1": "1401i", "enthalpy_over_the_free_reactants_at_298_K_kJ_mol": {"ωB97M-V": 133.2, "PW6B95-D3(BJ)": 146.1, "PBE0-D3(BJ)": 134.4, "r²SCAN-D4": 116.2, "CCSD(T)": 134.6, "range": "29.9 kJ/mol, 22% of their mean size", "signs": "agree"}, "of_which_zero_point_kJ_mol": -0.9, "entropy_at_298_K_J_mol_K": -145.2, "parting": ["O–H 1.38 Å, order 0.37"], "forming": ["Ir–O 2.16 Å, order 0.47", "Ir–H 1.67 Å, order 0.54"], "charge_on_the_first_reactants_atoms_e": 0.1, "structure_Å": "Ir 0.00 0.00 0.00; C 0.41 -1.64 -0.80; O 0.68 -2.63 -1.32; C -1.92 -0.37 0.30; O -3.04 -0.56 0.42; C 0.78 -0.12 1.88; O 1.29 -0.21 2.89; H 1.48 0.41 -0.51; O -0.56 2.07 -0.26; H -0.46 1.06 -1.20; H 0.27 2.56 -0.37"}]}], "rates": {"°C": [100, 200, 300, 400], "log10_rate_constant_cm3_per_molecule_and_s": {"ωB97M-V": [-32.0, -28.2, -25.6, -23.7], "PW6B95-D3(BJ)": [-33.8, -29.6, -26.7, -24.7], "PBE0-D3(BJ)": [-32.1, -28.3, -25.7, -23.8], "r²SCAN-D4": [-29.6, -26.3, -24.0, -22.4], "CCSD(T)": [-32.2, -28.3, -25.7, -23.8], "range": [4.2, 3.3, 2.7, 2.3]}, "ωB97M-V_log10_chance_per_collision": [-22.7, -18.9, -16.4, -14.6], "ωB97M-V_limited_at_300_°C_by": "a saddle", "ωB97M-V_tunnelling_factor_at_the_highest_saddle": [4.9, 2.4, 1.8, 1.5]}, "doubts": ["A single product has to lose its energy in collisions, so at a reactor's low pressure the rate can be far lower, or the product may fall apart in another way."], "run_times": ["search over shapes, conformers and spins, with the learned potential OrbMol-v2, 3 runs (3 to 11 atoms): 13 to 48 s each on 4 vCPUs (AMD EPYC, Intel Xeon).", "ωB97X-D3(BJ) relaxations and vibrations, and single points in four functionals, in PySCF (8 atoms): 1,010 s on 16 vCPUs (AMD EPYC).", "ωB97X-D3(BJ) relaxations and vibrations, and single points in four functionals, in PySCF (3 atoms): 18 s on 4 vCPUs (AMD EPYC).", "ωB97X-D3(BJ) relaxations and vibrations, and single points in four functionals, in PySCF (11 atoms): 923 s on 8 vCPUs (Intel Xeon).", "search for a reaction's path, with the learned potential OrbMol-v2, 3 runs (11 atoms): 210 to 295 s each on 16 vCPUs (AMD EPYC, Intel Xeon).", "ωB97X-D3(BJ) saddle search and vibrations, and single points in four functionals, in PySCF (11 atoms): 1,287 s on 8 vCPUs (AMD EPYC).", "CCSD(T) in a triple-zeta basis, and MP2 in that and a quadruple-zeta one, in PySCF, 3 runs (8 to 11 atoms): 777 to 2,122 s each on 16 vCPUs (AMD EPYC, Intel Xeon).", "CCSD(T) in a triple-zeta basis, and MP2 in that and a quadruple-zeta one, in PySCF (3 atoms): 5 s on 4 vCPUs (AMD EPYC)."]}